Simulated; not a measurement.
{"film": "amorphous In–Ga–Zn oxide (In:Ga:Zn = 2:1:1)", "defect": "one added O", "series": "Added O atoms in amorphous In–Ga–Zn oxide (In:Ga:Zn = 2:1:1), from site to site", "method": "Plane-wave PAW DFT in our DFT code, at the one k-point (¼, ¼, ¼) and at the film's own fixed lattice. r²SCAN found the structures, with the middle of a smooth cutoff at 330 eV in the searches and then at 540 eV. HSE06, DD-PBE0 and HISS are single points at those structures, at 510 eV. DD-PBE0 has 1/ε∞ = 0.267 of exact exchange, by the film's calculated ε∞, and HISS is a double range-separated hybrid. An even number of electrons was relaxed without spin, and then tested for a lower magnetic state in r²SCAN, but in the hybrids only at a peroxide's saddles with a narrow gap. \"HSE06, relaxed\" is no single point, but has each structure converged again in HSE06. At each charge DFT relaxed starting structures about the site. Where a first round of those gave a form of the wanted sort, with an even number of electrons, a learned potential proposed more. The lowest form of that sort was taken, which needn't be the lowest in the cell. Where hops were searched, it then settled, step by step, into any lower minimum that it reaches with its charge kept, either over less than 0.2 eV or, if that minimum is no hop away, by a way no higher than its lowest hop. The film wasn't annealed about it. At −2 the added O is an oxide ion like the rest, and is taken to be the one that is left over when all O are matched to the perfect film's sites by the least movement. At 0 two O are bonded, as a peroxide. The first starts lay within about 3.5 Å of the chosen O, and were followed wherever they relaxed to. The charge −1, which has one hole within 4.2 Å of the added O, was searched from their forms. A single hole counts as trapped if two atoms have at least 0.45 of its spin in r²SCAN, by Hirshfeld's moments. r²SCAN tends to spread a hole, and to distort the film too little about it. It may find none where a hybrid would, and the hybrids' single points may bind one too weakly. That, or a missed form, would make the correlation energy U too low. So a hole was also relaxed in HSE06 directly, with the metals pushed back from one O near the defect, and the spin set there. It began from r²SCAN's lowest minimum, or from the form with no hole, and r²SCAN's starts may include its result. In \"HSE06, relaxed\", levels and comparisons between sites take the lower of the two forms, unless that hole went over 4.2 Å away. Where it's over 0.1 eV the lower, those comparisons leave out the other methods' values that involve this charge, as a film's means always do. They leave out those values in every method where HSE06's hole didn't stay at the defect, and r²SCAN's lies over 0.2 eV above one that spread or went elsewhere. A hop moves the defect by over 1.5 Å, or changes which anions are bonded to each other. It keeps its charge all the way, and in r²SCAN has a barrier back of at least 0.15 eV. Ways on which the charge leaves for a band weren't aimed at, and don't count. An oxide ion often moves by pushing on the next, so any O within 3 Å of it may make that move. But where the spare's own place moves no more than 1.5 Å, it's called a rearrangement, and isn't ranked among the ion's hops. A peroxide's paths were searched without spin, so a lower one on which its two holes part would be missed. A hop's barrier is r²SCAN's highest saddle over the start, with no zero-point energy or correction for images. Where it has several, those within 0.1 eV of that one were tested too, and some lower ones, as where its prefactor is large. So was every saddle at which a peroxide's bond is over 1.6 Å long, or shared with a third O, as the hybrids raise those. Its rate adds the waiting time over any of them that lengthens the wait by a quarter or more in some method. An untested one may still be the slowest. A rate is along that one way, and counts no time in any minimum but the start. A hop's end may fall further. A single hop may be undone, so these aren't the activation energies of diffusion. Climbing-image nudged elastic bands (NEBs) ran towards the likeliest neighbouring minima. A saddle was sought at each hump, and any that converged was relaxed down both sides, until saddles, or NEBs with no hump, joined the two ends, or a few rounds had run. The lowest hops found are given, with each sort of end in turn. Rates are from harmonic transition-state theory with quantum modes and no thermal expansion, times Skodje and Truhlar's tunnelling factor for a parabolic barrier. A prefactor is one saddle's rate divided by exp(−barrier/kT), so it includes the zero-point energy, which the barrier leaves out. Every method's rate has r²SCAN's prefactor, in which any other mode within 15 cm⁻¹ of zero counts as 15. The modes are the whole cell's, at the lower cutoff. Structures and charges are r²SCAN's. A way that was still unjoined after a few rounds of NEBs was dropped, unless those put it under every joined hop, in which case more were run. In, Ga and Zn count as bonded to O, F or N within 2.65, 2.35 and 2.5 Å, and to Cl within 0.35 more. Two anions are bonded within 2.1 Å, or 2.3 with Cl. A metal's count of O leaves out an added O₂. Its bond to O is broken or made if it passes that length by 0.15 Å on both sides.", "film's_making": "The film is modelled by 8 cubic, periodic and stoichiometric cells of 171 atoms, with no surface and no hydrogen of their own. A learned potential cooled each from a melt, at 10 K/ps from 1,900 to 700 K, at no pressure. r²SCAN relaxed the cells to zero pressure, though a cube keeps a shear stress of about 1 GPa, and aged them: it put a vacancy (neutral, and +2) or a proton at each O, or a hydride beside each metal atom, relaxed, undid that and relaxed again, and kept any form that was over 0.04 eV lower with no O–O or metal–metal bond. A wider search can still find lower ones. A sputtered or ALD film isn't made so, and its structure may differ.", "known_errors": "At 14 sites of seven such defects in two compositions, r²SCAN's search was repeated with about twice the starts and paths. Two, of F and Cl in an O's place, found lower starts and hadn't ended. Of the others' 14 lowest barriers, eight stayed within 0.05 eV, and six fell, by 3 to 23%, so a lower hop is often missed. Converged again in cells four times as large, in r²SCAN at the lower cutoff, 13 barriers moved by 0.06 eV (root mean square; 4% of their mean), and one of them by about 20%. Another, which moves 26 atoms, didn't converge there. At the same structures, 94 r²SCAN barriers, none of them O₂'s, differed in VASP by 0.05 eV (root mean square; 4% of their mean), and the oxide ion's by 9%. Against the RPA at the same structures, 131 barriers of F, Cl, N₂ and the oxide ion differed by 8% in r²SCAN, 4% in HSE06, 5% in DD-PBE0 and 14% in HISS (root mean squares, over their mean of 1.3 eV). But 31 of a peroxide were on average 5% under the RPA's in r²SCAN, and 28% over it in HSE06, 33% in DD-PBE0 and 55% in HISS. These defects' prefactors weren't tested, and nor was the harmonic approximation.", "lab_check": "We know of no measured barrier or rate that is surely this defect's, so these values are unchecked.", "cell": {"atoms": "In36 Ga18 Zn18 O99", "side_Å": 13.19, "film's_density_g/cm³": 6.1}, "site": "cell 5, site 77, an O that was chosen at random, apart from its cell's others", "charges": [{"charge": "−2", "start": {"it_is": "an oxide ion", "its_anions": [{"atom": "O", "its_metals_(and_how_many_O_each_has)": "Zn at 1.95 Å (5 O), In at 2.05 Å (5 O), In at 2.14 Å (6 O), In at 2.47 Å (6 O)", "Bader_charge_e": -1.27}]}, "other_charges'_lowest_forms,_with_electrons_at_the_conduction_edge": {"0": {"away_Å": 5.3, "over_this_start,_with_that_move_but_no_barrier_eV": {"r²SCAN": 1.1, "HSE06": 1.51, "DD-PBE0": 2.28, "HISS": 2.51, "HSE06, relaxed": 1.56}}, "−1": {"away_Å": 3.4, "over_this_start,_with_that_move_but_no_barrier_eV": {"r²SCAN": 0.72, "HSE06": 0.99, "DD-PBE0": 1.38, "HISS": 1.49, "HSE06, relaxed": 1.01}}}, "search": "43 relaxations at neighbouring places, 25 NEBs and 28 saddles, some of which may be the same", "hops": [{"hop": "the spare oxide ion moves on", "the_spare's_place_moves,_whichever_O_takes_it,_by_Å": 4.88, "saddles_on_the_way": 3, "film's_change": {"furthest_move": "O by 2.12 Å", "move_over_0.5_Å": "4 O", "bonds_broken": "4 In–O and 2 Zn–O", "bonds_made": "2 In–O and 1 Ga–O"}, "saddle": {"its_unstable_mode_moves_most": "O", "moving_O's_metals": "In at 2.00 Å (5 O), In at 2.01 Å (5 O)", "atoms_within_3.5_Å_of_the_moving_O_xyz": "O 0.00 0.00 0.00; In 0.87 -0.14 -1.80; In -1.32 1.00 1.13; Zn 0.89 2.38 0.08; Zn -1.06 -2.05 1.45; O 0.46 1.90 2.02; O -2.04 -1.94 -0.19; O 2.17 1.50 -1.13; O -1.13 2.66 -0.19; O 2.49 -1.28 -1.26; O 2.38 -0.75 1.83; O -1.91 -0.44 2.50; O -0.33 -1.38 -3.07; Zn -1.50 2.24 -2.05; O 0.05 1.33 -3.13; Zn 1.83 0.74 2.80; In 3.43 0.01 0.18", "imaginary_wavenumber_cm⁻¹": 100}, "end": {"it_is": "an oxide ion", "its_anions": [{"atom": "O", "its_metals_(and_how_many_O_each_has)": "Zn at 2.00 Å (5 O), Ga at 2.05 Å (5 O), In at 2.12 Å (6 O), In at 2.53 Å (6 O)", "Bader_charge_e": -1.32}]}, "end_over_the_start_eV": {"r²SCAN": -0.04, "HSE06": -0.06, "DD-PBE0": -0.06, "HISS": -0.05, "HSE06, relaxed": -0.05}, "barrier_eV": {"r²SCAN": 0.21, "HSE06, relaxed": 0.14}, "barrier's_range_across_methods": {"eV": 0.1, "percent_of_their_mean": 70}, "repeats": [{"method": "Exact exchange with RPA correlation in our DFT code, on r²SCAN's orbitals, with a screening cutoff of 200 eV and at the same k-point and structures. The program warns of so coarse a mesh, but in one InGaZnO₄ cell a 2×2×2 one moved a level and two barriers of vacancies or H by under 0.01 eV (about 1% of a barrier).", "barrier_eV": 0.12}], "zero-point_change_eV": -0.01, "other_saddles_that_slow_it": [{"over_r²SCAN's_highest_eV": {"r²SCAN": -0.02, "HSE06": 0.03, "DD-PBE0": 0.04, "HISS": 0.1}, "imaginary_wavenumber_cm⁻¹": 114, "zero-point_change_eV": -0.03, "prefactor_THz": {"100 °C": 6.4, "250 °C": 5.6, "400 °C": 5.3}}, {"over_r²SCAN's_highest_eV": {"r²SCAN": -0.05, "HSE06": -0.05, "DD-PBE0": -0.05, "HISS": -0.04}, "imaginary_wavenumber_cm⁻¹": 86, "zero-point_change_eV": 0.01, "prefactor_THz": {"100 °C": 1.5, "250 °C": 1.6, "400 °C": 1.6}}], "rates": {"100 °C": {"prefactor_THz": 1.9, "log10_of_the_rate_per_second": {"r²SCAN": 9.3, "HSE06": 10.0, "DD-PBE0": 10.0, "HISS": 9.9, "HSE06, relaxed": 10.0}, "range_in_decades": 0.8}, "250 °C": {"prefactor_THz": 1.9, "log10_of_the_rate_per_second": {"r²SCAN": 10.0, "HSE06": 10.6, "DD-PBE0": 10.6, "HISS": 10.6, "HSE06, relaxed": 10.6}, "range_in_decades": 0.6}, "400 °C": {"prefactor_THz": 1.8, "log10_of_the_rate_per_second": {"r²SCAN": 10.4, "HSE06": 10.9, "DD-PBE0": 10.9, "HISS": 10.9, "HSE06, relaxed": 10.9}, "range_in_decades": 0.5}}, "notes": ["Its rates count the other saddles given too, while the barrier and the prefactor beside them are those of r²SCAN's highest alone. A height over it is from single points at both saddles, as the search left them, with spin tested only at a narrow gap. Relaxed HSE06 takes HSE06's."]}, {"hop": "the spare oxide ion moves on", "the_spare's_place_moves,_whichever_O_takes_it,_by_Å": 5.59, "saddles_on_the_way": 4, "film's_change": {"furthest_move": "O by 1.92 Å", "move_over_0.5_Å": "4 O and 1 In", "bonds_broken": "3 In–O, 1 Ga–O and 1 Zn–O", "bonds_made": "2 In–O and 1 Ga–O"}, "saddle": {"its_unstable_mode_moves_most": "In", "moving_O's_metals": "In at 2.09 Å (5 O), In at 2.15 Å (6 O)", "atoms_within_3.5_Å_of_the_moving_O_xyz": "O 0.00 0.00 0.00; In 0.08 -0.03 2.08; In 0.99 1.32 -1.37; Ga -1.45 -0.74 -2.04; O -0.34 -2.19 -1.38; In 1.79 -1.91 -0.83; O -0.49 0.70 -2.76; O 2.45 1.53 0.23; In -2.95 0.44 0.67; O -0.57 -1.97 2.30; In -0.95 -2.89 0.50; O 2.17 -0.39 -2.20; O -2.94 0.06 -1.32; O 0.15 3.23 -0.59; O 0.25 1.99 2.65; O -2.12 0.33 2.58; O 2.04 -0.74 2.65; O -2.83 -1.84 0.81", "imaginary_wavenumber_cm⁻¹": 108}, "end": {"it_is": "an oxide ion", "its_anions": [{"atom": "O", "its_metals_(and_how_many_O_each_has)": "Ga at 1.85 Å (4 O), Ga at 2.07 Å (5 O), In at 2.14 Å (6 O)", "Bader_charge_e": -1.32}]}, "end_over_the_start_eV": {"r²SCAN": 0.16, "HSE06": -0.02, "DD-PBE0": -0.03, "HISS": -0.16, "HSE06, relaxed": -0.01}, "barrier_eV": {"r²SCAN": 0.37, "HSE06": 0.26, "DD-PBE0": 0.25, "HSE06, relaxed": 0.27}, "barrier's_range_across_methods": {"eV": 0.17, "percent_of_their_mean": 63}, "zero-point_change_eV": 0.03, "other_saddles_that_slow_it": [{"over_r²SCAN's_highest_eV": {"r²SCAN": -0.23, "HSE06": -0.01, "DD-PBE0": 0.0, "HISS": 0.11}, "imaginary_wavenumber_cm⁻¹": 44, "zero-point_change_eV": -0.02, "prefactor_THz": {"100 °C": 4.5, "250 °C": 4.2, "400 °C": 4.1}}], "rates": {"100 °C": {"prefactor_THz": 1.4, "log10_of_the_rate_per_second": {"r²SCAN": 7.2, "HSE06": 8.6, "DD-PBE0": 8.6, "HISS": 8.4, "HSE06, relaxed": 8.5}, "range_in_decades": 1.4}, "250 °C": {"prefactor_THz": 1.7, "log10_of_the_rate_per_second": {"r²SCAN": 8.7, "HSE06": 9.6, "DD-PBE0": 9.6, "HISS": 9.6, "HSE06, relaxed": 9.6}, "range_in_decades": 1.0}, "400 °C": {"prefactor_THz": 1.8, "log10_of_the_rate_per_second": {"r²SCAN": 9.5, "HSE06": 10.2, "DD-PBE0": 10.2, "HISS": 10.2, "HSE06, relaxed": 10.1}, "range_in_decades": 0.7}}, "notes": ["Its rates count the other saddle given too, while the barrier and the prefactor beside them are those of r²SCAN's highest alone. A height over it is from single points at both saddles, as the search left them, with spin tested only at a narrow gap. Relaxed HSE06 takes HSE06's."]}], "barriers_of_the_other_hops_that_were_found,_in_r²SCAN_at_the_lower_cutoff_eV": [1.09, 1.35, 1.41, 1.71], "notes": ["It also shifts to and from a neighbouring place, over less than 0.2 eV and with too low a barrier back to count as a hop.", "r²SCAN's search also met a minimum 0.17 eV under the start, with the defect 5.7 Å away and 9 of the atoms moved by over 0.5 Å."]}, {"charge": "0", "start": {"it_is": "a peroxide ion", "bonds": ["O–O at 1.476 Å"], "its_anions": [{"atom": "O", "its_metals_(and_how_many_O_each_has)": "In at 2.25 Å (6 O), In at 2.38 Å (6 O), In at 2.43 Å (6 O)", "Bader_charge_e": -0.73}, {"atom": "O", "its_metals_(and_how_many_O_each_has)": "In at 2.27 Å (6 O), Ga at 2.34 Å (5 O), In at 2.47 Å (6 O)", "Bader_charge_e": -0.72}]}, "other_charges'_lowest_forms,_with_electrons_at_the_conduction_edge": {"−1": {"away_Å": 5.4, "over_this_start,_with_that_move_but_no_barrier_eV": {"r²SCAN": -0.38, "HSE06": -0.52, "DD-PBE0": -0.9, "HISS": -1.03, "HSE06, relaxed": -0.54}}, "−2": {"away_Å": 5.3, "over_this_start,_with_that_move_but_no_barrier_eV": {"r²SCAN": -1.1, "HSE06": -1.51, "DD-PBE0": -2.28, "HISS": -2.51, "HSE06, relaxed": -1.56}}}, "search": "36 relaxations at neighbouring places, 19 NEBs and 24 saddles, some of which may be the same", "hops": [{"hop": "the O–O bond passes to another pair of O", "saddles_on_the_way": 2, "film's_change": {"furthest_move": "O by 3.13 Å", "move_over_0.5_Å": "5 O and 2 In", "bonds_broken": "6 In–O and 1 Ga–O", "bonds_made": "2 In–O"}, "saddle": {"its_unstable_mode_moves_most": "O", "bonds": ["O–O at 1.818 Å"], "its_anions": [{"atom": "O", "its_metals_(and_how_many_O_each_has)": "Zn at 2.00 Å (4 O), In at 2.34 Å (6 O), In at 2.35 Å (6 O), In at 2.53 Å (6 O)", "Bader_charge_e": -0.94}, {"atom": "O", "its_metals_(and_how_many_O_each_has)": "Ga at 2.04 Å (5 O), In at 2.24 Å (6 O), In at 2.27 Å (6 O), In at 2.56 Å (6 O)", "Bader_charge_e": -0.74}], "moving_O's_metals": "Ga at 2.04 Å (5 O), In at 2.24 Å (6 O), In at 2.27 Å (6 O), In at 2.56 Å (6 O)", "atoms_within_3.5_Å_of_the_moving_O_xyz": "O 0.00 0.00 0.00; O -1.38 -1.03 0.58; Ga -0.18 0.08 -2.03; O 1.96 0.76 -0.14; In 0.70 -2.09 0.37; In -1.65 1.48 0.47; O 1.21 -1.44 -1.60; O -1.80 0.97 -1.50; In 1.49 0.81 1.92; O 0.86 -1.12 2.25; O -0.77 1.21 2.36; O 0.82 1.54 -2.75; In -1.21 -0.88 2.92; In 3.24 -0.87 -0.98", "imaginary_wavenumber_cm⁻¹": 270}, "end": {"it_is": "a peroxide ion", "bonds": ["O–O at 1.466 Å"], "its_anions": [{"atom": "O", "its_metals_(and_how_many_O_each_has)": "Zn at 1.96 Å (4 O), In at 2.24 Å (5 O), In at 2.49 Å (6 O)", "Bader_charge_e": -0.73}, {"atom": "O", "its_metals_(and_how_many_O_each_has)": "Ga at 2.12 Å (5 O), In at 2.13 Å (5 O)", "Bader_charge_e": -0.67}]}, "end_over_the_start_eV": {"r²SCAN": 0.29, "HSE06": 0.07, "DD-PBE0": 0.04, "HISS": -0.19, "HSE06, relaxed": 0.07}, "barrier_eV": {"r²SCAN": 1.49, "HSE06, relaxed": 1.79}, "barrier's_range_across_methods": {"eV": 0.41, "percent_of_their_mean": 23}, "repeats": [{"method": "Exact exchange with RPA correlation in our DFT code, on r²SCAN's orbitals, with a screening cutoff of 200 eV and at the same k-point and structures. The program warns of so coarse a mesh, but in one InGaZnO₄ cell a 2×2×2 one moved a level and two barriers of vacancies or H by under 0.01 eV (about 1% of a barrier).", "barrier_eV": 1.49}], "zero-point_change_eV": 0.01, "rates": {"100 °C": {"prefactor_THz": 6.4, "log10_of_the_rate_per_second": {"r²SCAN": -7.4, "HSE06": -11.0, "DD-PBE0": -11.5, "HISS": -12.9, "HSE06, relaxed": -11.3}, "range_in_decades": 5.5}, "250 °C": {"prefactor_THz": 7.0, "log10_of_the_rate_per_second": {"r²SCAN": -1.5, "HSE06": -4.2, "DD-PBE0": -4.5, "HISS": -5.5, "HSE06, relaxed": -4.4}, "range_in_decades": 3.9}, "400 °C": {"prefactor_THz": 7.4, "log10_of_the_rate_per_second": {"r²SCAN": 1.7, "HSE06": -0.3, "DD-PBE0": -0.6, "HISS": -1.4, "HSE06, relaxed": -0.5}, "range_in_decades": 3.1}}}], "barriers_of_the_other_hops_that_were_found,_in_r²SCAN_at_the_lower_cutoff_eV": [1.53, 1.66, 1.66, 1.78, 2.14], "notes": ["In r²SCAN, HSE06, DD-PBE0, HISS and relaxed HSE06, another charge's lowest form lies under the top of every hop that was found, so it may sooner change its charge in a film that has free electrons. Doing so in place may take more."]}], "note_on_the_runs": "A run of rough relaxations has up to four, with the time of all and the steps of the longest.", "run_times": ["rough r²SCAN relaxations of a search, in our DFT code, 21 runs (172 atoms): 342 to 4,339 s each on 4 vCPUs (AMD EPYC, Intel Xeon).", "rough r²SCAN bands, with their saddles and descents, in our DFT code, 44 runs (172 atoms): 221 to 7,564 s each on 4 vCPUs (AMD EPYC, Intel Xeon).", "r²SCAN saddle search and single point, in our DFT code, 3 runs (172 atoms): 470 to 931 s each on 8 vCPUs (AMD EPYC, Intel Xeon).", "single points in HSE06, DD-PBE0, HISS, with the search for lower states, in our DFT code, 4 runs (172 atoms): 760 to 1,142 s each on 16 vCPUs (AMD EPYC).", "HSE06 saddle search and single point, in our DFT code, 3 runs (172 atoms): 734 to 1,925 s each on 16 vCPUs (AMD EPYC, Intel Xeon).", "r²SCAN relaxation and single point, in our DFT code, 3 runs (172 atoms): 260 to 264 s each on 8 vCPUs (AMD EPYC).", "single points in HSE06, DD-PBE0, HISS, with the search for lower states, in our DFT code, 2 runs (172 atoms): 55 to 87 s each on one H100.", "HSE06 relaxation and single point, in our DFT code, 2 runs (172 atoms): 497 to 938 s each on 16 vCPUs (AMD EPYC, Intel Xeon).", "the whole cell's rough r²SCAN force constants, by finite differences, in our DFT code, 9 runs (172 atoms): 185 to 225 s each on one H100.", "HSE06 relaxation and single point, in our DFT code (172 atoms): 28 s on one H100.", "single point with r²SCAN, then the RPA, in our DFT code, 4 runs (172 atoms): 308 to 320 s each on one H100.", "single points in r²SCAN, HSE06, DD-PBE0, HISS, with the search for lower states, in our DFT code, 6 runs (172 atoms): 42 to 62 s each on one H100."]}